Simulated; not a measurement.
{"reaction": "Ir(EtCp)(cod) + H → Ir(cyclo[C(CHCH3)CHCHCHCH])(cod) + H2", "what": "Abstraction in the gas: H takes H from C.", "abbreviations": {"EtCp": "ethylcyclopentadienyl, C7H9", "cod": "1,5-cyclooctadiene, C8H12"}, "about": "One reaction of two uncharged molecules in the gas. The first is a precursor for atomic layer or chemical vapour deposition, a fragment of one or the product of its earlier exchanges, and the other a co-reactant, etchant, by-product or radical that it may meet. Such reactions run where doses overlap, and are only analogues of those on a surface. The reaction was listed by rule, so the same pair may react faster in another way, and its molecules may never have been made. Each is taken as a monomer, though some, such as BH3 and many of Al's, dimerise. Formulas show which atoms are joined, and no multiple bonds.", "method": {"program": "PySCF 2.15.1, in Gaussian basis sets with density fitting. Elements beyond Kr have scalar-relativistic core potentials, and lighter ones no relativity.", "search": "The learned potential OrbMol-v2 searched each molecule's shapes, conformers and spins. It sought the path from random guesses with the bonds half made, and by drawing the free molecules together, and followed each saddle down on both sides. Isomers of one complex are taken to interconvert freely.", "structures": "The lowest few forms of each molecule and the lowest path's saddles were relaxed in ωB97X-D3(BJ), in def2-TZVP with def2-SVP on C and H. So were that path's intermediates, and the reactants' complex and the deepest one where the potential binds them by over 34 kJ/mol, in one whole spin. That functional also gave the harmonic vibrations (by finite differences), the dipoles, the Mayer bond orders and the Hirshfeld charges, whose free atoms are spherical, spin-restricted Hartree–Fock ones.", "energies": "Single points on those structures in def2-TZVPD, with no counterpoise correction. ωB97M-V is the main method, and each molecule has the spin that is lowest in it. Open shells are unrestricted, and so is a singlet saddle, pair's complex or molecule with a partly filled d shell, where ωB97X-D3(BJ) finds that lower. Those states were tested for stability only in that functional, from which the others start. The d⁰ molecules of Cr, Ru and Os were tested too, unless a doubt says otherwise, but are taken as open shells only where all four functionals prefer that by 8 kJ/mol or more, since exact exchange favours it. Other singlet molecules are restricted and untested. r²SCAN has no exact exchange, and usually puts barriers too low. Spin–orbit coupling is left out, but for the levels of free O, OH and halogen atoms, which are from separate first-order PBE0 runs in our DFT code.", "thermal_terms": "Ideal gases at 1 bar, of rigid rotors with unscaled harmonic vibrations, each in one conformer. The entropy of modes under about 100 cm⁻¹ is damped by Grimme's formula. All the methods share these terms.", "rates": "Transition-state theory from the free reactants over each saddle, with Eckart's tunnelling. That is in series with their meeting, as hard spheres 5 Å across, and with the products' parting, by detailed balance with such a meeting (or for a single product, with its falling apart at kT/h). They're forward rates, in the limit of high pressure, with any complex in a steady state. An error of 10 kJ/mol changes one eightfold at 300 °C. The shared entropies' error can be tenfold too, and isn't in the spread."}, "known_errors": ["Against measurements on small molecules, ωB97M-V missed three of our five marks. Its reaction enthalpies are off by 7 kJ/mol on average (8%) in 27 cases with no transition metal, which passed, and by 20 (24%) in 14 with one, which missed. Its 16 rates of abstraction are off threefold on average, which passed. Its 12 other rates are off twentyfold, and their changes between like cases by 106%, which missed. The worst are its only two of transition metals: Ti(NMe2)4 with NH3 is ten million times too slow, for no known reason, and Fe(CO)4 with H2, which changes spin, 20,000 times too fast. Its 20 activation energies are off by 7 kJ/mol (42%), which missed. In that order CCSD(T), which lacks that Ti case, is off by 6%, 16%, elevenfold, eightfold and 21%. Four more cases have no calculated rate. Nearly all the rates are of silanes and germanes, and none is of Mo, W, Ru, Rh or Ir, nor of an exchange between centres, a silylation, an addition to an oxo or a transfer of O.", "In 47 random cases with a rate, most of them small, a separate search from other random starts gave one over ten times higher in 1 (2%), by 300,000 times, and over ten times lower in 2.", "DFT refines only the potential's lowest saddle for a stage, unless that fails. "], "molecules": {"Ir(EtCp)(cod)": {"spin": "singlet", "reacting_bonds": ["C–H 1.10 Å, order 0.93"], "charges_e": ["Ir +0.19", "C -0.07"], "dipole_D": 1.19, "symmetry_number": 1}, "H": {"spin": "doublet", "dipole_D": 0.0, "symmetry_number": 1}, "Ir(cyclo[C(CHCH3)CHCHCHCH])(cod)": {"spin": "doublet", "charges_e": ["Ir +0.19"], "dipole_D": 0.73, "symmetry_number": 1}, "H2": {"spin": "singlet", "reacting_bonds": ["H–H 0.76 Å, order 1.00"], "dipole_D": 0.0, "symmetry_number": 2}}, "reaction_enthalpy_at_298_K_kJ_mol": {"ωB97M-V": -54.5, "PW6B95-D3(BJ)": -65.6, "PBE0-D3(BJ)": -58.1, "r²SCAN-D4": -81.2, "range": "26.7 kJ/mol, 41% of their mean size", "signs": "agree"}, "of_which_zero_point_kJ_mol": -11.4, "reaction_entropy_at_298_K_J_mol_K": 28.0, "ωB97M-V_reaction_free_energy_at_1_bar_kJ_mol": {"100 °C": -64.9, "200 °C": -67.8, "300 °C": -70.8, "400 °C": -73.8}, "paths": [{"whole_spin": "doublet", "tries": 224, "path": "The lowest found. A lower one may exist.", "stages": [{"saddle_between": "the reactants' complex and the products' complex, by descents on the potential, whose saddle is like this one", "imaginary_mode_cm-1": "1396i", "enthalpy_over_the_free_reactants_at_298_K_kJ_mol": {"ωB97M-V": 17.9, "PW6B95-D3(BJ)": 6.6, "PBE0-D3(BJ)": 2.0, "r²SCAN-D4": -16.1, "range": "34.0 kJ/mol, 319% of their mean size", "signs": "differ"}, "of_which_zero_point_kJ_mol": -7.4, "entropy_at_298_K_J_mol_K": -94.3, "parting": ["C–H 1.29 Å, order 0.55"], "forming": ["H–H 1.01 Å, order 0.43"], "charge_on_the_first_reactants_atoms_e": 0.04, "spin_on_them": 0.51, "structure_Å": "Ir 0.00 0.00 0.00; C 2.58 -2.89 -0.26; H 2.88 -3.92 -0.52; H 2.21 -2.40 -1.18; H 3.47 -2.36 0.07; C 1.50 -2.89 0.80; H 2.01 -3.50 1.81; H 0.65 -3.55 0.56; C 1.04 -1.58 1.29; C 1.79 -0.37 1.36; H 2.82 -0.24 1.04; C 0.94 0.66 1.90; H 1.25 1.69 2.09; C -0.33 0.09 2.21; H -1.17 0.60 2.69; C -0.29 -1.28 1.78; H -1.09 -2.00 1.87; C -0.67 -1.08 -1.68; H -0.55 -2.16 -1.52; C -1.78 -0.46 -1.00; H -2.42 -1.13 -0.41; C -2.51 0.76 -1.53; H -3.19 1.10 -0.73; H -3.16 0.50 -2.39; C -1.54 1.90 -1.87; H -2.03 2.87 -1.70; H -1.28 1.89 -2.94; C -0.27 1.81 -1.03; H -0.10 2.67 -0.37; C 0.91 1.14 -1.50; H 1.87 1.56 -1.16; C 1.01 0.42 -2.84; H 1.96 -0.13 -2.85; H 1.06 1.14 -3.68; C -0.15 -0.58 -3.03; H -0.98 -0.12 -3.60; H 0.19 -1.43 -3.63; H 2.47 -3.99 2.57"}], "lowest_complexes_found": [{"what": "the reactants' complex", "enthalpy_over_the_free_reactants_at_298_K_kJ_mol": {"ωB97M-V": 0.9, "PW6B95-D3(BJ)": -1.0, "PBE0-D3(BJ)": -1.2, "r²SCAN-D4": -1.8, "range": "2.7 kJ/mol, of values near zero", "signs": "too near zero to tell"}, "entropy_at_298_K_J_mol_K": -66.9, "parting": ["C–H 1.10 Å, order 0.94"], "forming": ["H–H 3.09 Å, order 0.00"], "charge_on_the_first_reactants_atoms_e": -0.02, "spin_on_them": 0.03}]}], "rates": {"°C": [100, 200, 300, 400], "log10_rate_constant_cm3_per_molecule_and_s": {"ωB97M-V": [-13.3, -12.8, -12.4, -12.1], "PW6B95-D3(BJ)": [-11.9, -11.6, -11.4, -11.3], "PBE0-D3(BJ)": [-11.3, -11.2, -11.1, -11.0], "r²SCAN-D4": [-9.2, -9.5, -9.6, -9.7], "range": [4.1, 3.3, 2.8, 2.4]}, "ωB97M-V_log10_chance_per_collision": [-4.7, -4.2, -3.9, -3.6], "ωB97M-V_limited_at_300_°C_by": "a saddle", "ωB97M-V_tunnelling_factor_at_the_highest_saddle": [3.4, 2.1, 1.7, 1.5]}, "run_times": ["search over shapes, conformers and spins, with the learned potential OrbMol-v2, 2 runs (36 to 37 atoms): 278 to 317 s each on 16 vCPUs (AMD EPYC).", "ωB97X-D3(BJ) relaxations and vibrations, and single points in four functionals, in PySCF, 2 runs (36 to 37 atoms): 11,325 to 19,555 s each on 16 vCPUs (AMD EPYC).", "ωB97X-D3(BJ) relaxations and vibrations, and single points in four functionals, in PySCF, 2 runs (1 to 2 atoms): 3 to 8 s each on 4 vCPUs (AMD EPYC).", "search over shapes, conformers and spins, with the learned potential OrbMol-v2 (2 atoms): 12 s on 4 vCPUs (Intel Xeon).", "search for a reaction's path, with the learned potential OrbMol-v2, 2 runs (38 atoms): 2,016 to 2,375 s each on 16 vCPUs (AMD EPYC).", "ωB97X-D3(BJ) saddle search and vibrations, and single points in four functionals, in PySCF (38 atoms): 15,214 s on 16 vCPUs (AMD EPYC).", "ωB97X-D3(BJ) relaxation of a complex, its vibrations, and single points in four functionals, in PySCF (38 atoms): 16,088 s on 16 vCPUs (AMD EPYC)."]}